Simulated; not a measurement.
{"series": "Selective deposition: GaMe₃ [trimethylgallium] on a layer of SiMe₃(NMe₂) [(dimethylamino)trimethylsilane] on each surface", "what_changes": "the surface", "about": "These values are gathered from the members' own records, and the series may have further members that aren't given here. A pair of members is compared in the methods that have both. The methods disagree on it if two put it in opposite orders, each by more than any stated margin, and it's otherwise too close to tell if one is within that margin. Signs are counted likewise. A percentage is null where the mean size is within the margin. Agreement between methods doesn't show that they're right.", "quantities": [{"quantity": "the whole precursor's adsorption energy on the full layer, in eV", "methods_and_checks": ["Plane-wave PAW DFT on slabs in the DFT code. Learned potentials proposed the structures, r²SCAN+rVV10 converged them, and any other method is a single point on those. Energies have no zero-point terms. Each member has the fastest of its searched reactions, by transition-state theory at 250 °C and 10 Pa, so the sort can change along the series. A product can fall back until its by-product leaves, or until a further step uses it up, which is assumed to take a second. An H atom that splits off an arriving molecule on a metal is assumed not to return. The layer is one packing in a small periodic cell, on an ideal slab, and a missing molecule repeats in every cell. A real layer has a range of gaps, and boundaries and dirt, and can spread aside to make room. A co-reactant can also change it, as by hydrolysing a silane's remaining ligands. So these numbers don't say whether a real film grows. No barrier in a layer has been checked against a measurement. Forty cases on layers were searched again, from another seed and with twice the effort. In r²SCAN+rVV10, 76 bound states moved by 0.06 eV on average (5% of the binding), and three were lower by 0.2 to 0.9 eV. 126 reactions' tops moved by 0.15 eV (13% of their mean distance from the gas's level): 12 were lower by 0.2 to 1.3 eV, and 14 higher by 0.2 to 1.0. So the fastest rate at 250 °C moved over a hundredfold on 17 of 75 faces. Both searches share their potentials and their rules for sites, and can miss the same path. These are calculated steps on ideal slabs, and no forecast of whether or where a film grows, even where the methods agree. A rule that we built on such steps called 22 of 50 published cases of selective deposition rightly (44%), where always saying “no selectivity” gets 25."], "members": [{"member": "amorphous Al₂O₃ with 7.2 OH per nm²", "r²SCAN+rVV10": -0.61, "rev-vdW-DF2": -0.54, "optB88-vdW": -0.76, "HSE06-D3(BJ)": -0.67, "ωB97M-V": -0.64}, {"member": "amorphous HfO₂ with 6.7 OH per nm²", "r²SCAN+rVV10": -0.8, "rev-vdW-DF2": -0.41, "optB88-vdW": -0.7, "HSE06-D3(BJ)": -0.86, "ωB97M-V": -0.91}, {"member": "amorphous SiO₂ with 4.1 OH per nm²", "r²SCAN+rVV10": -0.52, "rev-vdW-DF2": -0.4, "optB88-vdW": -0.69, "HSE06-D3(BJ)": -0.53, "ωB97M-V": -0.62}, {"member": "bare Mo(110)", "note": "It binds more strongly beyond a barrier to its entry.", "r²SCAN+rVV10": -0.45, "rev-vdW-DF2": -0.35, "optB88-vdW": -0.52}], "agreement": {"margin": 0.1, "all methods": {"on_each_member's_sign": {"agree": 4, "disagree": 0}, "on_each_pair's_order": {"agree": 1, "disagree": 1, "too_close_to_tell": 4}}, "rev-vdW-DF2 against r²SCAN+rVV10": {"on_each_member's_sign": {"agree": 4, "disagree": 0}, "on_each_pair's_order": {"agree": 1, "disagree": 1, "too_close_to_tell": 4}, "mean_difference": 0.17, "mean_absolute_difference_as_percent_of_the_mean_size": 28.6, "mean_absolute_difference_in_changes_between_members_as_percent_of_their_mean_size": 86.0}, "optB88-vdW against r²SCAN+rVV10": {"on_each_member's_sign": {"agree": 4, "disagree": 0}, "on_each_pair's_order": {"agree": 2, "disagree": 0, "too_close_to_tell": 4}, "mean_difference": -0.0725, "mean_absolute_difference_as_percent_of_the_mean_size": 20.6, "mean_absolute_difference_in_changes_between_members_as_percent_of_their_mean_size": 78.1}, "HSE06-D3(BJ) against r²SCAN+rVV10": {"on_each_member's_sign": {"agree": 3, "disagree": 0}, "on_each_pair's_order": {"agree": 2, "disagree": 0, "too_close_to_tell": 1}, "mean_difference": -0.0433, "mean_absolute_difference_as_percent_of_the_mean_size": 6.7, "mean_absolute_difference_in_changes_between_members_as_percent_of_their_mean_size": 17.9}, "ωB97M-V against r²SCAN+rVV10": {"on_each_member's_sign": {"agree": 3, "disagree": 0}, "on_each_pair's_order": {"agree": 2, "disagree": 0, "too_close_to_tell": 1}, "mean_difference": -0.08, "mean_absolute_difference_as_percent_of_the_mean_size": 12.4, "mean_absolute_difference_in_changes_between_members_as_percent_of_their_mean_size": 28.6}}}, {"quantity": "the energy of the fastest reaction's top on the full layer, from the reactants, in eV", "methods_and_checks": ["Plane-wave PAW DFT on slabs in the DFT code. Learned potentials proposed the structures, r²SCAN+rVV10 converged them, and any other method is a single point on those. Energies have no zero-point terms. Each member has the fastest of its searched reactions, by transition-state theory at 250 °C and 10 Pa, so the sort can change along the series. A product can fall back until its by-product leaves, or until a further step uses it up, which is assumed to take a second. An H atom that splits off an arriving molecule on a metal is assumed not to return. The layer is one packing in a small periodic cell, on an ideal slab, and a missing molecule repeats in every cell. A real layer has a range of gaps, and boundaries and dirt, and can spread aside to make room. A co-reactant can also change it, as by hydrolysing a silane's remaining ligands. So these numbers don't say whether a real film grows. No barrier in a layer has been checked against a measurement. Forty cases on layers were searched again, from another seed and with twice the effort. In r²SCAN+rVV10, 76 bound states moved by 0.06 eV on average (5% of the binding), and three were lower by 0.2 to 0.9 eV. 126 reactions' tops moved by 0.15 eV (13% of their mean distance from the gas's level): 12 were lower by 0.2 to 1.3 eV, and 14 higher by 0.2 to 1.0. So the fastest rate at 250 °C moved over a hundredfold on 17 of 75 faces. Both searches share their potentials and their rules for sites, and can miss the same path. These are calculated steps on ideal slabs, and no forecast of whether or where a film grows, even where the methods agree. A rule that we built on such steps called 22 of 50 published cases of selective deposition rightly (44%), where always saying “no selectivity” gets 25."], "members": [{"member": "amorphous Al₂O₃ with 7.2 OH per nm²", "note": "O–H* + GaMe₃ → O–GaMe₂* + CH₄.", "r²SCAN+rVV10": 0.31, "rev-vdW-DF2": 0.47, "optB88-vdW": 0.24, "HSE06-D3(BJ)": 0.39, "ωB97M-V": 0.38}, {"member": "amorphous HfO₂ with 6.7 OH per nm²", "note": "O–H* + GaMe₃ → O–GaMe₂* + CH₄.", "r²SCAN+rVV10": -0.2, "rev-vdW-DF2": 0.11, "optB88-vdW": -0.15, "HSE06-D3(BJ)": -0.19, "ωB97M-V": -0.11}, {"member": "amorphous SiO₂ with 4.1 OH per nm²", "note": "O–H* + GaMe₃ → O–GaMe₂* + CH₄.", "r²SCAN+rVV10": 0.96, "rev-vdW-DF2": 1.21, "optB88-vdW": 0.97, "HSE06-D3(BJ)": 1.16, "ωB97M-V": 1.01}, {"member": "bare Mo(110)", "note": "GaMe₃ → GaMe₂* + Me*. Its top is a constrained structure, and no saddle. Somewhere on its path inhibitors have moved across the face, with no barrier calculated for that.", "r²SCAN+rVV10": -0.45, "rev-vdW-DF2": -0.22, "optB88-vdW": -0.43}], "agreement": {"margin": 0.1, "all methods": {"on_each_member's_sign": {"agree": 3, "disagree": 1}, "on_each_pair's_order": {"agree": 6, "disagree": 0}}, "rev-vdW-DF2 against r²SCAN+rVV10": {"on_each_member's_sign": {"agree": 3, "disagree": 1}, "on_each_pair's_order": {"agree": 6, "disagree": 0}, "mean_difference": 0.237, "mean_absolute_difference_as_percent_of_the_mean_size": 49.5, "mean_absolute_difference_in_changes_between_members_as_percent_of_their_mean_size": 9.9}, "optB88-vdW against r²SCAN+rVV10": {"on_each_member's_sign": {"agree": 4, "disagree": 0}, "on_each_pair's_order": {"agree": 6, "disagree": 0}, "mean_difference": 0.0025, "mean_absolute_difference_as_percent_of_the_mean_size": 7.8, "mean_absolute_difference_in_changes_between_members_as_percent_of_their_mean_size": 7.8}, "HSE06-D3(BJ) against r²SCAN+rVV10": {"on_each_member's_sign": {"agree": 3, "disagree": 0}, "on_each_pair's_order": {"agree": 3, "disagree": 0}, "mean_difference": 0.0967, "mean_absolute_difference_as_percent_of_the_mean_size": 19.7, "mean_absolute_difference_in_changes_between_members_as_percent_of_their_mean_size": 16.4}, "ωB97M-V against r²SCAN+rVV10": {"on_each_member's_sign": {"agree": 3, "disagree": 0}, "on_each_pair's_order": {"agree": 3, "disagree": 0}, "mean_difference": 0.07, "mean_absolute_difference_as_percent_of_the_mean_size": 14.3, "mean_absolute_difference_in_changes_between_members_as_percent_of_their_mean_size": 3.4}}}, {"quantity": "the whole precursor's adsorption energy on the layer with one molecule missing, in eV", "methods_and_checks": ["Plane-wave PAW DFT on slabs in the DFT code. Learned potentials proposed the structures, r²SCAN+rVV10 converged them, and any other method is a single point on those. Energies have no zero-point terms. Each member has the fastest of its searched reactions, by transition-state theory at 250 °C and 10 Pa, so the sort can change along the series. A product can fall back until its by-product leaves, or until a further step uses it up, which is assumed to take a second. An H atom that splits off an arriving molecule on a metal is assumed not to return. The layer is one packing in a small periodic cell, on an ideal slab, and a missing molecule repeats in every cell. A real layer has a range of gaps, and boundaries and dirt, and can spread aside to make room. A co-reactant can also change it, as by hydrolysing a silane's remaining ligands. So these numbers don't say whether a real film grows. No barrier in a layer has been checked against a measurement. Forty cases on layers were searched again, from another seed and with twice the effort. In r²SCAN+rVV10, 76 bound states moved by 0.06 eV on average (5% of the binding), and three were lower by 0.2 to 0.9 eV. 126 reactions' tops moved by 0.15 eV (13% of their mean distance from the gas's level): 12 were lower by 0.2 to 1.3 eV, and 14 higher by 0.2 to 1.0. So the fastest rate at 250 °C moved over a hundredfold on 17 of 75 faces. Both searches share their potentials and their rules for sites, and can miss the same path. These are calculated steps on ideal slabs, and no forecast of whether or where a film grows, even where the methods agree. A rule that we built on such steps called 22 of 50 published cases of selective deposition rightly (44%), where always saying “no selectivity” gets 25."], "members": [{"member": "amorphous Al₂O₃ with 7.2 OH per nm²", "r²SCAN+rVV10": -1.28, "rev-vdW-DF2": -1.06, "optB88-vdW": -1.33, "HSE06-D3(BJ)": -1.31, "ωB97M-V": -1.31}, {"member": "amorphous HfO₂ with 6.7 OH per nm²", "r²SCAN+rVV10": -1.1, "rev-vdW-DF2": -0.83, "optB88-vdW": -1.12, "HSE06-D3(BJ)": -1.16, "ωB97M-V": -1.13}, {"member": "amorphous SiO₂ with 4.1 OH per nm²", "r²SCAN+rVV10": -0.65, "rev-vdW-DF2": -0.48, "optB88-vdW": -0.69, "HSE06-D3(BJ)": -0.63, "ωB97M-V": -0.67}, {"member": "bare Mo(110)", "r²SCAN+rVV10": -1.96, "rev-vdW-DF2": -1.66, "optB88-vdW": -1.68}], "agreement": {"margin": 0.1, "all methods": {"on_each_member's_sign": {"agree": 4, "disagree": 0}, "on_each_pair's_order": {"agree": 6, "disagree": 0}}, "rev-vdW-DF2 against r²SCAN+rVV10": {"on_each_member's_sign": {"agree": 4, "disagree": 0}, "on_each_pair's_order": {"agree": 6, "disagree": 0}, "mean_difference": 0.24, "mean_absolute_difference_as_percent_of_the_mean_size": 19.2, "mean_absolute_difference_in_changes_between_members_as_percent_of_their_mean_size": 10.7}, "optB88-vdW against r²SCAN+rVV10": {"on_each_member's_sign": {"agree": 4, "disagree": 0}, "on_each_pair's_order": {"agree": 6, "disagree": 0}, "mean_difference": 0.0425, "mean_absolute_difference_as_percent_of_the_mean_size": 7.8, "mean_absolute_difference_in_changes_between_members_as_percent_of_their_mean_size": 24.6}, "HSE06-D3(BJ) against r²SCAN+rVV10": {"on_each_member's_sign": {"agree": 3, "disagree": 0}, "on_each_pair's_order": {"agree": 3, "disagree": 0}, "mean_difference": -0.0233, "mean_absolute_difference_as_percent_of_the_mean_size": 3.6, "mean_absolute_difference_in_changes_between_members_as_percent_of_their_mean_size": 12.7}, "ωB97M-V against r²SCAN+rVV10": {"on_each_member's_sign": {"agree": 3, "disagree": 0}, "on_each_pair's_order": {"agree": 3, "disagree": 0}, "mean_difference": -0.0267, "mean_absolute_difference_as_percent_of_the_mean_size": 2.6, "mean_absolute_difference_in_changes_between_members_as_percent_of_their_mean_size": 1.6}}}, {"quantity": "the energy of the fastest reaction's top on the layer with one molecule missing, from the reactants, in eV", "methods_and_checks": ["Plane-wave PAW DFT on slabs in the DFT code. Learned potentials proposed the structures, r²SCAN+rVV10 converged them, and any other method is a single point on those. Energies have no zero-point terms. Each member has the fastest of its searched reactions, by transition-state theory at 250 °C and 10 Pa, so the sort can change along the series. A product can fall back until its by-product leaves, or until a further step uses it up, which is assumed to take a second. An H atom that splits off an arriving molecule on a metal is assumed not to return. The layer is one packing in a small periodic cell, on an ideal slab, and a missing molecule repeats in every cell. A real layer has a range of gaps, and boundaries and dirt, and can spread aside to make room. A co-reactant can also change it, as by hydrolysing a silane's remaining ligands. So these numbers don't say whether a real film grows. No barrier in a layer has been checked against a measurement. Forty cases on layers were searched again, from another seed and with twice the effort. In r²SCAN+rVV10, 76 bound states moved by 0.06 eV on average (5% of the binding), and three were lower by 0.2 to 0.9 eV. 126 reactions' tops moved by 0.15 eV (13% of their mean distance from the gas's level): 12 were lower by 0.2 to 1.3 eV, and 14 higher by 0.2 to 1.0. So the fastest rate at 250 °C moved over a hundredfold on 17 of 75 faces. Both searches share their potentials and their rules for sites, and can miss the same path. These are calculated steps on ideal slabs, and no forecast of whether or where a film grows, even where the methods agree. A rule that we built on such steps called 22 of 50 published cases of selective deposition rightly (44%), where always saying “no selectivity” gets 25."], "members": [{"member": "amorphous Al₂O₃ with 7.2 OH per nm²", "note": "O–H* + GaMe₃ → O–GaMe₂* + CH₄. Somewhere on its path other bonds changed too, or an inhibitor was pushed up.", "r²SCAN+rVV10": -0.92, "rev-vdW-DF2": -0.68, "optB88-vdW": -0.93, "HSE06-D3(BJ)": -0.81, "ωB97M-V": -0.79}, {"member": "amorphous HfO₂ with 6.7 OH per nm²", "note": "O–H* + GaMe₃ → O–GaMe₂* + CH₄.", "r²SCAN+rVV10": -0.77, "rev-vdW-DF2": -0.51, "optB88-vdW": -0.74, "HSE06-D3(BJ)": -0.77, "ωB97M-V": -0.6}, {"member": "amorphous SiO₂ with 4.1 OH per nm²", "note": "O–H* + GaMe₃ → O–GaMe₂* + CH₄.", "r²SCAN+rVV10": 0.2, "rev-vdW-DF2": 0.4, "optB88-vdW": 0.19, "HSE06-D3(BJ)": 0.33, "ωB97M-V": 0.32}, {"member": "bare Mo(110)", "note": "GaMe₃ → its products* (Ga–C parted). It's taken to have no barrier, which DFT didn't test."}], "agreement": {"margin": 0.1, "all methods": {"on_each_member's_sign": {"agree": 3, "disagree": 0}, "on_each_pair's_order": {"agree": 2, "disagree": 0, "too_close_to_tell": 1}}, "rev-vdW-DF2 against r²SCAN+rVV10": {"on_each_member's_sign": {"agree": 3, "disagree": 0}, "on_each_pair's_order": {"agree": 3, "disagree": 0}, "mean_difference": 0.233, "mean_absolute_difference_as_percent_of_the_mean_size": 37.0, "mean_absolute_difference_in_changes_between_members_as_percent_of_their_mean_size": 5.4}, "optB88-vdW against r²SCAN+rVV10": {"on_each_member's_sign": {"agree": 3, "disagree": 0}, "on_each_pair's_order": {"agree": 3, "disagree": 0}, "mean_difference": 0.00333, "mean_absolute_difference_as_percent_of_the_mean_size": 2.6, "mean_absolute_difference_in_changes_between_members_as_percent_of_their_mean_size": 3.6}, "HSE06-D3(BJ) against r²SCAN+rVV10": {"on_each_member's_sign": {"agree": 3, "disagree": 0}, "on_each_pair's_order": {"agree": 2, "disagree": 0, "too_close_to_tell": 1}, "mean_difference": 0.08, "mean_absolute_difference_as_percent_of_the_mean_size": 12.7, "mean_absolute_difference_in_changes_between_members_as_percent_of_their_mean_size": 11.6}, "ωB97M-V against r²SCAN+rVV10": {"on_each_member's_sign": {"agree": 3, "disagree": 0}, "on_each_pair's_order": {"agree": 3, "disagree": 0}, "mean_difference": 0.14, "mean_absolute_difference_as_percent_of_the_mean_size": 22.2, "mean_absolute_difference_in_changes_between_members_as_percent_of_their_mean_size": 4.5}}}]}